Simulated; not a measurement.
{"material": "Fd-3m MgRh₂O₄(100) on P4/nmm BiOF(001)", "family": "junctions of semiconductors and insulators", "design": {"substrate": "BiOF", "film": "MgRh2O4", "fit": 1}, "method": "One abrupt interface between two stoichiometric slabs in vacuum, at 0 K, with the film strained to the substrate. Indices are on the axes of each space group's standard setting. Each crystal was relaxed beforehand in r²SCAN+rVV10 in VASP. The learned potential PET-MAD ranked its faces and endings, and with D3 chose the arrangement, and but for magnetic metals and some other magnets set the film's thinning and inner displacements and each slab's far face, which DFT holds as they are. r²SCAN+rVV10 in our DFT code (PAW, 480 eV, dipole correction) relaxed up to 6 Å on each side of the interface, and the same atoms of each slab alone, for up to three pairs of endings. The values are those of the pair with the highest work of separation less the cost of its two cuts, which is the potential's less what the bare slabs gain in DFT. A further search with PET-MAD and D3 then tried MgRh₂O₄(100) ending in a chessboard of its tetrahedral cations, which needs a doubled cell. Its best pair of endings was relaxed in the same way, with its next if that was within 0.5 J/m², unless the potential put them over 1.5 J/m² behind the first search's best. They're ranked against single points of the first search's leading pair on that build, whose relaxed bare substrate they use where they share it. In that ranking the cuts' costs are from the bare slabs' DFT energies, with the potential's allowance for one face of a slab having relaxed more than the other. Any lead of under 0.4 J/m² then counts as a tie. Band edges are those of the unstrained bulk crystals in HSE06, plus any spin–orbit shift, lined up by the atoms' potentials in each slab's middle, and followed to the interface along any field there. The spin–orbit shifts of BiOF are HSE06's own, on that build. They're how far the whole zone's edges move, against the mean potential, when the coupling is turned on. The spin–orbit shifts of MgRh₂O₄ are from r²SCAN in VASP.", "check_against_measurements": {"summary": "The valence offsets were compared with published measurements on 103 pairs, whatever face was measured, and the conduction offsets on 40, many of them derived from measured gaps. They were 0.91 and 0.93 eV off (root mean square). Half of the valence offsets were within 0.38 eV, but 19 missed by over 1 eV, and the worst by 3.9 eV. Sorted afterwards, those with a face that is said to be made neutral by a partly filled plane, or with a warning of a field, did no better than predicting no change, and those with a gap of over 6 eV were about 1.2 eV off. The work and the dipole are unchecked. About a fifth of the library was added after this comparison: most of its magnets, ordered alloys and semimetals, every crystal of over 24 atoms, and those with Pr, Nd or a noble gas.", "properties": {"valence offset": {"bar": "missed, with a mean error in a change of 0.92 eV, against a bar of 0.35 and 1.76 for predicting no change", "least_change_taken_as_resolved": "0.95 eV"}, "conduction offset": {"bar": "missed, with a mean error in a change of 0.70 eV, against a bar of 0.35 and 1.42 for predicting no change", "least_change_taken_as_resolved": "0.95 eV"}}}, "known_limit": "Our DFT code often warns that a k-mesh, which is shifted off Γ, lacks the crystal's symmetry. For 107 bulk crystals with that warning, the HSE06 gaps were within 0.1 eV of VASP's. Its effect on the slabs is untested.", "warnings": ["Nothing tests how far the two crystals would react in time, or whether this interface could be grown. Other faces, endings or oxygen contents can give very different values."], "caution": "Some of these results are doubtful; see the notes after them.", "substrate": {"formula": "BiOF", "space_group": "P4/nmm", "lattice_lengths_A": [3.729, 3.729, 6.179], "face": "(001)", "cells_in_the_ending": 1, "outer_planes_before_relaxing": "F, Bi at 0.8 Å, O₂ at 2.1 Å", "on_the_relaxed_bare_face": "each element's outermost atom lies at a depth of 0.0 Å for F, 0.8 Å for Bi and 2.1 Å for O", "hse06_gap_eV": 4.09, "r2scan_rvv10_gap_without_spin_orbit_coupling_eV": 3.78, "spin_orbit_coupling_included": true, "bare_ionisation_energy_eV": 7.44, "bare_electron_affinity_eV": 3.36}, "film": {"formula": "MgRh2O4", "space_group": "Fd-3m", "lattice_lengths_A": [8.526, 8.526, 8.526], "face": "(100)", "cells_in_the_ending": 2, "outer_planes_before_relaxing": "Mg, Rh₄O₈ at 1.1 Å, Mg₂ at 2.1 Å", "on_the_relaxed_bare_face": "each element's outermost atom lies at a depth of 0.0 Å for O, 0.1 Å for Rh and 0.3 Å for Mg", "note": "The lattice lengths are the unstrained crystal's, and the bare levels the strained film's.", "hse06_gap_eV": 3.12, "r2scan_rvv10_gap_without_spin_orbit_coupling_eV": 1.57, "spin_orbit_coupling_included": true, "bare_ionisation_energy_eV": 5.62, "bare_electron_affinity_eV": 2.51}, "fit": "2 cells of MgRh₂O₄(100) on 5 of BiOF(001), with [010] along [120], in 69.5 Å² and 244 atoms; the film is strained by −2.2% and −2.2% in the plane and +2.6% along its normal", "values": {"valence_offset_eV": 2.1, "conduction_offset_eV": 1.13, "work_of_separation_J_per_m2": 0.9, "shortest_distance_across_A": 1.92, "interface_dipole_eV": 0.28, "alignment": "staggered (type II), with the lower conduction edge in BiOF and the higher valence edge in MgRh₂O₄"}, "standard_errors": {}, "definitions": {"valence_offset_eV": "The film's valence edge less the substrate's.", "conduction_offset_eV": "The film's conduction edge less the substrate's.", "work_of_separation_J_per_m2": "The energy to part the interface into two relaxed slabs, with the film still strained.", "shortest_distance_across_A": "The shortest distance between an atom of the substrate and one of the film.", "interface_dipole_eV": "How far joining raises the film's levels against the substrate's, from where a common vacuum level puts them."}, "search": ["the learned potential PET-MAD, with D3's dispersion, relaxed 30 placings of 2 pairs of endings in its first search and 32 more in its further one, and has a work of separation of 0.89 J/m² for the reported placing", "BiOF ends, before relaxing and in one cell of its face, in F, Bi at 0.8 Å, O₂ at 2.1 Å", "MgRh₂O₄(100) is made neutral by a partly filled outer plane, and ends, before relaxing and in 2 cells of its face, in Mg, Rh₄O₈ at 1.1 Å, Mg₂ at 2.1 Å"], "other_endings": ["in the same functional, on the earlier build, with MgRh₂O₄ ending in RhO₂, Mg at 1.1 Å, Rh₂O₄ at 2.2 Å (the cut goes through a plane of Rh₂O₄, and leaves it partly filled, with RhO₂) (in 1 cell of its face), which ranks 0.70 J/m² behind: valence offset +1.31 eV, conduction offset +0.34 eV, dipole +0.55 eV and work of separation 1.07 J/m², with a bare ionisation energy of 6.71 eV for MgRh₂O₄ and Mg–F nearest across (its joined cell's furthest atom, of O, moved 2.66 Å; less sure, for a field in a slab, next to no gap in the joined cell, states deep in a bare slab's gap, a rearranged joined cell and a rearranged bare slab)", "in the same functional, on the earlier build, with MgRh₂O₄ ending in RhO₂, Mg at 1.1 Å, Rh₂O₄ at 2.2 Å (the cut goes through a plane of Rh₂O₄, and leaves it partly filled, with RhO₂) (in 1 cell of its face), in a second arrangement of those planes, which ranks 0.79 J/m² behind: valence offset +1.49 eV, conduction offset +0.52 eV, dipole +0.71 eV and work of separation 1.11 J/m², with a bare ionisation energy of 6.69 eV for MgRh₂O₄ and Mg–F nearest across (its joined cell's furthest atom, of F, moved 1.49 Å; less sure, for states deep in a bare slab's gap, a rearranged joined cell and the start of a reaction or of mixing)"], "bonding": "shortest distance across 1.92 Å (Mg–F, the film's atom first); contacts within 1.17 times their covalent radii and 0.7 Å of both atoms' shortest: Mg–F 1.4 per nm² at 1.92 Å, Rh–F 4.3 per nm² at 2.09–2.15 Å, Rh–Bi 1.4 per nm² at 2.96 Å", "structure": {"cell_A": [[3.729, 7.458, 0.0], [-7.458, 3.729, 0.0], [0.0, 0.0, 53.76]], "symbols": "F Bi O O Bi F F Bi O O Bi F F Bi O O Bi F F Bi O O Bi F F Bi O O Bi F F Bi O O Bi F F Bi O O Bi F F Bi O O Bi F F Bi O O Bi F F Bi O O Bi F F Bi O O Bi F F Bi O O Bi F F Bi O O Bi F F Bi O O Bi F F Bi O O Bi F Mg O O O O Rh Rh Rh Rh O O O O Mg Mg O O O O Rh Rh Rh Rh O O O O Mg Mg O O O O Rh Rh Rh Rh O O O O Mg Mg O O O O Rh Rh Rh Rh O O O O Mg Mg O O O O Rh Rh Rh Rh O O O O Mg Mg O O O O Rh Rh Rh Rh O O O O Mg Mg O O O O Rh Rh Rh Rh O O O O Mg Mg O O O O Rh Rh Rh Rh O O O O Mg Mg O O O O Rh Rh Rh Rh O O O O Mg Mg O O O O Rh Rh Rh Rh O O O O Mg Mg O O O O Rh Rh Rh Rh O O O O Mg", "substrate_atoms": 90, "positions_from_the_learned_potential_A": [[-1.73, 3.9, 6.55], [-3.83, 5.47, 7.37], [-3.74, 3.71, 8.68], [-1.88, 5.58, 8.68], [-1.91, 3.67, 9.97], [-3.68, 5.67, 10.84], [-1.86, 3.73, 12.72], [-3.73, 5.59, 13.57], [-3.73, 3.73, 14.87], [-1.86, 5.59, 14.87], [-1.86, 3.73, 16.17], [-3.73, 5.59, 17.02], [-1.75, 3.76, 18.97], [-3.83, 5.61, 19.73], [-3.71, 3.77, 21.14], [-1.83, 5.56, 21.11], [-1.87, 3.74, 22.34], [-3.36, 5.95, 23.28], [-1.73, 7.63, 6.55], [-3.83, 9.2, 7.37], [-3.74, 7.44, 8.68], [-1.88, 9.3, 8.68], [-1.91, 7.4, 9.97], [-3.68, 9.4, 10.84], [-1.86, 7.46, 12.72], [-3.73, 9.32, 13.57], [-3.73, 7.46, 14.87], [-1.86, 9.32, 14.87], [-1.86, 7.46, 16.17], [-3.73, 9.32, 17.02], [-1.78, 7.2, 18.93], [-3.73, 9.3, 19.78], [-3.7, 7.46, 21.07], [-1.86, 9.34, 20.99], [-1.84, 7.45, 22.31], [-3.68, 9.24, 23.16], [-5.46, 3.9, 6.55], [-0.1, 1.75, 7.37], [3.71, 7.44, 8.68], [-5.61, 5.58, 8.68], [-5.64, 3.67, 9.97], [0.05, 1.94, 10.84], [-5.59, 3.73, 12.72], [0.0, 1.86, 13.57], [0.0, 0.0, 14.87], [-5.59, 5.59, 14.87], [-5.59, 3.73, 16.17], [0.0, 1.86, 17.02], [-5.56, 3.96, 18.96], [-0.03, 1.84, 19.77], [3.69, 7.41, 21.04], [-5.61, 5.62, 21.15], [-5.67, 3.73, 22.34], [-0.22, 1.37, 23.29], [-5.46, 7.63, 6.55], [-0.1, 5.47, 7.37], [-0.02, 3.71, 8.68], [1.84, 5.58, 8.68], [1.82, 3.67, 9.97], [0.05, 5.67, 10.84], [1.86, 3.73, 12.72], [-0.0, 5.59, 13.57], [0.0, 3.73, 14.87], [1.86, 5.59, 14.87], [1.86, 3.73, 16.17], [-0.0, 5.59, 17.02], [-5.5, 7.25, 18.95], [-0.1, 5.57, 19.73], [-0.0, 3.68, 21.16], [1.9, 5.53, 21.03], [1.85, 3.78, 22.41], [0.26, 5.58, 23.02], [2.0, 7.63, 6.55], [-0.1, 9.2, 7.37], [-0.02, 7.44, 8.68], [-1.88, 1.85, 8.68], [1.82, 7.4, 9.97], [-3.68, 1.94, 10.84], [1.86, 7.46, 12.72], [-3.73, 1.86, 13.57], [0.0, 7.46, 14.87], [-1.86, 1.86, 14.87], [1.86, 7.46, 16.17], [-3.73, 1.86, 17.02], [1.9, 7.66, 18.93], [-3.65, 1.87, 19.79], [0.02, 7.45, 20.98], [-1.9, 1.89, 21.15], [1.79, 7.3, 22.42], [-3.98, 2.0, 23.2], [-2.66, 6.44, 46.9], [1.86, 6.42, 47.21], [-6.26, 3.71, 47.21], [-3.59, 4.6, 47.19], [-0.81, 5.53, 47.19], [-5.48, 5.5, 47.1], [1.07, 4.63, 47.1], [0.16, 7.38, 47.1], [-4.56, 2.75, 47.1], [-1.68, 8.32, 46.97], [-4.57, 7.35, 46.97], [0.17, 2.78, 46.97], [-2.73, 1.82, 46.97], [3.39, 6.93, 46.16], [-1.74, 3.69, 46.9], [1.06, 4.51, 45.14], [0.08, 7.46, 45.14], [-4.48, 2.67, 45.13], [-5.46, 5.61, 45.14], [-4.55, 7.42, 44.93], [0.15, 2.7, 44.93], [-2.66, 1.77, 44.93], [-1.73, 8.36, 44.93], [-0.82, 0.91, 44.8], [-3.58, 9.21, 44.8], [-2.71, 6.61, 44.83], [-1.68, 3.52, 44.83], [0.57, 5.99, 43.9], [-4.96, 4.14, 43.9], [-1.81, 8.32, 42.86], [-2.58, 1.81, 42.86], [0.06, 2.69, 42.86], [-4.46, 7.43, 42.86], [-1.73, 3.66, 42.77], [-2.67, 6.47, 42.77], [-3.6, 9.27, 42.76], [-0.8, 0.85, 42.76], [2.04, 6.48, 42.64], [-0.87, 5.51, 42.64], [-3.53, 4.62, 42.64], [-6.44, 3.65, 42.64], [-0.33, 8.79, 41.67], [1.53, 3.2, 41.67], [-2.64, 6.39, 40.71], [-3.62, 9.32, 40.71], [-0.78, 0.8, 40.71], [-1.75, 3.73, 40.71], [-0.8, 5.53, 40.58], [-3.6, 4.6, 40.58], [-6.39, 3.66, 40.58], [2.0, 6.46, 40.58], [-4.55, 2.8, 40.45], [0.16, 7.33, 40.45], [1.04, 4.66, 40.45], [-5.44, 5.46, 40.45], [-3.13, 7.86, 39.49], [-1.27, 2.26, 39.49], [1.93, 6.44, 38.53], [-6.33, 3.69, 38.53], [-3.66, 4.57, 38.53], [-0.73, 5.55, 38.53], [-5.46, 5.53, 38.39], [1.06, 4.6, 38.39], [0.13, 7.39, 38.39], [-4.53, 2.73, 38.39], [-1.67, 8.35, 38.26], [-4.6, 7.37, 38.26], [0.2, 2.75, 38.26], [-2.73, 1.78, 38.26], [3.4, 6.93, 37.3], [-2.2, 5.06, 37.3], [1.09, 4.53, 36.34], [0.11, 7.46, 36.34], [-4.51, 2.67, 36.34], [-5.48, 5.59, 36.34], [-4.53, 7.39, 36.2], [0.13, 2.73, 36.2], [-2.66, 1.8, 36.2], [-1.73, 8.32, 36.2], [-0.82, 0.93, 36.07], [-3.57, 9.19, 36.07], [-2.69, 6.53, 36.07], [-1.71, 3.6, 36.07], [0.6, 5.99, 35.11], [-4.99, 4.13, 35.11], [-1.8, 8.3, 34.15], [-2.6, 1.82, 34.15], [0.07, 2.71, 34.15], [-4.46, 7.41, 34.15], [-1.73, 3.66, 34.02], [-2.66, 6.46, 34.02], [-3.6, 9.26, 34.02], [-0.8, 0.87, 34.02], [2.06, 6.48, 33.88], [-0.87, 5.51, 33.88], [-3.53, 4.62, 33.88], [-6.46, 3.64, 33.88], [-0.33, 8.79, 32.92], [1.53, 3.2, 32.92], [-2.64, 6.39, 31.96], [-3.62, 9.32, 31.96], [-0.78, 0.8, 31.96], [-1.75, 3.73, 31.96], [-0.8, 5.53, 31.83], [-3.6, 4.6, 31.83], [-6.39, 3.66, 31.83], [2.0, 6.46, 31.83], [-4.55, 2.8, 31.69], [0.16, 7.33, 31.69], [1.04, 4.66, 31.69], [-5.44, 5.46, 31.69], [-3.13, 7.86, 30.73], [-1.27, 2.26, 30.73], [1.93, 6.45, 29.78], [-6.33, 3.69, 29.77], [-3.65, 4.58, 29.76], [-0.75, 5.55, 29.78], [-5.46, 5.55, 29.67], [1.06, 4.62, 29.65], [0.12, 7.39, 29.63], [-4.53, 2.73, 29.62], [-1.67, 8.35, 29.49], [-4.61, 7.4, 29.54], [0.21, 2.78, 29.57], [-2.74, 1.77, 29.51], [3.39, 6.88, 28.54], [-2.18, 5.06, 28.5], [1.06, 4.57, 27.61], [0.12, 7.42, 27.58], [-4.49, 2.62, 27.5], [-5.51, 5.7, 27.68], [-4.55, 7.45, 27.46], [0.13, 2.76, 27.49], [-2.62, 1.74, 27.46], [-1.74, 8.28, 27.43], [-0.76, 0.9, 27.31], [-3.56, 9.2, 27.25], [-2.73, 6.52, 27.29], [-1.71, 3.54, 27.32], [0.61, 5.98, 26.19], [-5.09, 4.31, 26.5], [-1.86, 8.17, 25.38], [-2.44, 1.72, 25.44], [0.12, 2.76, 25.5], [-4.54, 7.45, 25.44], [-1.69, 3.63, 25.29], [-2.84, 6.31, 25.32], [-3.62, 9.23, 25.25], [-0.59, 0.88, 25.3], [2.16, 6.55, 25.11], [-1.05, 5.47, 25.34], [-3.59, 4.37, 25.32], [-6.24, 3.51, 25.17], [-4.32, 2.25, 25.05]], "relaxed_positions_A": [[-1.73, 3.9, 6.55], [-3.83, 5.47, 7.37], [-3.74, 3.71, 8.68], [-1.88, 5.58, 8.68], [-1.91, 3.67, 9.97], [-3.68, 5.67, 10.84], [-1.86, 3.73, 12.72], [-3.73, 5.59, 13.57], [-3.73, 3.73, 14.87], [-1.86, 5.59, 14.87], [-1.86, 3.73, 16.17], [-3.73, 5.59, 17.02], [-1.79, 3.76, 18.91], [-3.79, 5.63, 19.75], [-3.72, 3.79, 21.11], [-1.85, 5.58, 21.04], [-1.87, 3.76, 22.31], [-3.37, 5.94, 23.23], [-1.73, 7.63, 6.55], [-3.83, 9.2, 7.37], [-3.74, 7.44, 8.68], [-1.88, 9.3, 8.68], [-1.91, 7.4, 9.97], [-3.68, 9.4, 10.84], [-1.86, 7.46, 12.72], [-3.73, 9.32, 13.57], [-3.73, 7.46, 14.87], [-1.86, 9.32, 14.87], [-1.86, 7.46, 16.17], [-3.73, 9.32, 17.02], [-1.89, 7.3, 18.88], [-3.73, 9.33, 19.76], [-3.72, 7.46, 21.06], [-1.86, 9.36, 20.99], [-1.83, 7.46, 22.29], [-3.67, 9.24, 23.1], [-5.46, 3.9, 6.55], [-0.1, 1.75, 7.37], [3.71, 7.44, 8.68], [-5.61, 5.58, 8.68], [-5.64, 3.67, 9.97], [0.05, 1.94, 10.84], [-5.59, 3.73, 12.72], [0.0, 1.86, 13.57], [0.0, 0.0, 14.87], [-5.59, 5.59, 14.87], [-5.59, 3.73, 16.17], [0.0, 1.86, 17.02], [-5.63, 3.88, 18.93], [-0.03, 1.84, 19.79], [3.68, 7.42, 21.05], [-5.62, 5.63, 21.13], [-5.69, 3.74, 22.36], [-0.2, 1.41, 23.23], [-5.46, 7.63, 6.55], [-0.1, 5.47, 7.37], [-0.02, 3.71, 8.68], [1.84, 5.58, 8.68], [1.82, 3.67, 9.97], [0.05, 5.67, 10.84], [1.86, 3.73, 12.72], [0.0, 5.59, 13.57], [0.0, 3.73, 14.87], [1.86, 5.59, 14.87], [1.86, 3.73, 16.17], [0.0, 5.59, 17.02], [-5.57, 7.35, 18.92], [-0.04, 5.58, 19.74], [-0.0, 3.7, 21.12], [1.89, 5.54, 21.04], [1.87, 3.77, 22.4], [0.14, 5.66, 22.92], [2.0, 7.63, 6.55], [-0.1, 9.2, 7.37], [-0.02, 7.44, 8.68], [-1.88, 1.85, 8.68], [1.82, 7.4, 9.97], [-3.68, 1.94, 10.84], [1.86, 7.46, 12.72], [-3.73, 1.86, 13.57], [0.0, 7.46, 14.87], [-1.86, 1.86, 14.87], [1.86, 7.46, 16.17], [-3.73, 1.86, 17.02], [1.92, 7.53, 18.9], [-3.68, 1.91, 19.78], [0.01, 7.47, 20.94], [-1.9, 1.91, 21.11], [1.78, 7.32, 22.44], [-3.98, 1.99, 23.16], [-2.66, 6.44, 46.88], [1.86, 6.42, 47.18], [-6.26, 3.71, 47.19], [-3.58, 4.6, 47.17], [-0.81, 5.53, 47.17], [-5.47, 5.5, 47.07], [1.08, 4.63, 47.07], [0.16, 7.38, 47.07], [-4.56, 2.75, 47.07], [-1.68, 8.31, 46.95], [-4.57, 7.35, 46.95], [0.17, 2.77, 46.95], [-2.72, 1.81, 46.95], [3.4, 6.92, 46.14], [-1.74, 3.69, 46.87], [1.06, 4.51, 45.11], [0.08, 7.45, 45.11], [-4.47, 2.67, 45.11], [-5.46, 5.61, 45.11], [-4.55, 7.42, 44.9], [0.15, 2.7, 44.9], [-2.66, 1.76, 44.9], [-1.73, 8.36, 44.9], [-0.81, 0.91, 44.78], [-3.58, 9.21, 44.77], [-2.71, 6.6, 44.81], [-1.68, 3.52, 44.8], [0.57, 5.98, 43.88], [-4.96, 4.14, 43.88], [-1.81, 8.31, 42.84], [-2.58, 1.81, 42.84], [0.06, 2.69, 42.84], [-4.46, 7.43, 42.84], [-1.73, 3.66, 42.74], [-2.66, 6.47, 42.74], [-3.6, 9.27, 42.73], [-0.79, 0.85, 42.73], [2.04, 6.47, 42.62], [-0.87, 5.5, 42.61], [-3.53, 4.62, 42.61], [-6.43, 3.65, 42.62], [-0.33, 8.79, 41.65], [1.53, 3.19, 41.65], [-2.64, 6.39, 40.69], [-3.62, 9.32, 40.69], [-0.77, 0.8, 40.69], [-1.75, 3.73, 40.69], [-0.8, 5.53, 40.55], [-3.59, 4.59, 40.55], [-6.39, 3.66, 40.55], [2.0, 6.46, 40.55], [-4.55, 2.8, 40.42], [0.16, 7.32, 40.42], [1.05, 4.66, 40.42], [-5.44, 5.46, 40.42], [-3.13, 7.86, 39.46], [-1.26, 2.26, 39.46], [1.93, 6.44, 38.5], [-6.32, 3.68, 38.5], [-3.66, 4.57, 38.5], [-0.73, 5.55, 38.5], [-5.46, 5.53, 38.37], [1.07, 4.59, 38.37], [0.14, 7.39, 38.37], [-4.53, 2.73, 38.37], [-1.66, 8.34, 38.23], [-4.59, 7.37, 38.23], [0.2, 2.75, 38.23], [-2.73, 1.77, 38.23], [3.4, 6.92, 37.27], [-2.19, 5.06, 37.27], [1.09, 4.53, 36.31], [0.11, 7.46, 36.31], [-4.5, 2.66, 36.31], [-5.48, 5.59, 36.31], [-4.53, 7.39, 36.18], [0.14, 2.73, 36.18], [-2.66, 1.8, 36.18], [-1.73, 8.32, 36.18], [-0.82, 0.93, 36.04], [-3.57, 9.19, 36.04], [-2.68, 6.52, 36.04], [-1.71, 3.59, 36.04], [0.6, 5.99, 35.08], [-4.99, 4.13, 35.08], [-1.8, 8.3, 34.12], [-2.6, 1.82, 34.12], [0.07, 2.71, 34.12], [-4.46, 7.41, 34.12], [-1.73, 3.66, 33.99], [-2.66, 6.46, 33.99], [-3.59, 9.25, 33.99], [-0.8, 0.86, 33.99], [2.07, 6.48, 33.86], [-0.86, 5.5, 33.85], [-3.53, 4.62, 33.86], [-6.46, 3.64, 33.85], [-0.33, 8.79, 32.9], [1.53, 3.19, 32.9], [-2.64, 6.39, 31.94], [-3.62, 9.32, 31.94], [-0.77, 0.8, 31.94], [-1.75, 3.73, 31.94], [-0.8, 5.53, 31.8], [-3.59, 4.59, 31.8], [-6.39, 3.66, 31.8], [2.0, 6.46, 31.8], [-4.55, 2.8, 31.67], [0.16, 7.32, 31.67], [1.05, 4.66, 31.67], [-5.44, 5.46, 31.67], [-3.13, 7.86, 30.71], [-1.26, 2.26, 30.71], [1.93, 6.45, 29.75], [-6.32, 3.69, 29.74], [-3.65, 4.58, 29.74], [-0.74, 5.55, 29.75], [-5.46, 5.55, 29.65], [1.06, 4.61, 29.62], [0.13, 7.39, 29.61], [-4.52, 2.73, 29.6], [-1.66, 8.35, 29.45], [-4.6, 7.4, 29.5], [0.21, 2.77, 29.53], [-2.74, 1.77, 29.48], [3.4, 6.87, 28.51], [-2.18, 5.05, 28.48], [1.07, 4.55, 27.57], [0.13, 7.42, 27.56], [-4.49, 2.64, 27.47], [-5.51, 5.69, 27.65], [-4.55, 7.43, 27.41], [0.13, 2.75, 27.45], [-2.62, 1.74, 27.42], [-1.73, 8.28, 27.39], [-0.77, 0.88, 27.26], [-3.54, 9.19, 27.2], [-2.72, 6.52, 27.26], [-1.72, 3.54, 27.26], [0.64, 5.98, 26.19], [-5.11, 4.31, 26.44], [-1.84, 8.17, 25.35], [-2.45, 1.71, 25.4], [0.14, 2.75, 25.45], [-4.53, 7.42, 25.39], [-1.67, 3.63, 25.26], [-2.82, 6.31, 25.28], [-3.61, 9.22, 25.19], [-0.59, 0.89, 25.24], [2.16, 6.54, 25.01], [-1.02, 5.46, 25.32], [-3.57, 4.38, 25.28], [-6.25, 3.51, 25.07], [-4.31, 2.24, 25.04]], "largest_force_eV_per_A": 0.04}, "notes_on_the_results": {"warnings": ["MgRh₂O₄'s bare levels, and so the dipole, are those of its partly filled plane, and may be far from a real surface's. So may the line-up, where the crystals hardly bond.", "The joined cell has rearranged, moving an atom of Mg in MgRh₂O₄ by 1.3 Å, and another search could end elsewhere.", "Alone, the slab of MgRh₂O₄ has rearranged, moving an atom of Mg by 2.0 Å. Its bare levels are that slab's, and the work is measured against it.", "The comparison with measurements was made on an earlier build than this pair's runs, and wasn't repeated on theirs.", "The comparison with measurements had no search of the whole zone, and took every spin–orbit shift from r²SCAN, so it doesn't test how the edges of BiOF are found here."]}, "run_times": ["structure search with the learned potential PET-MAD and D3 (244 atoms): 966 s on 16 vCPUs (AMD EPYC).", "r²SCAN+rVV10 potentials and edges of a bulk crystal in our DFT code, 2 runs (6 to 14 atoms): 4 to 6 s each on 16 vCPUs (AMD EPYC).", "HSE06 band edges of a bulk crystal in our DFT code, 2 runs (6 to 14 atoms): 6 to 12 s each on 16 vCPUs (AMD EPYC).", "r²SCAN+rVV10 relaxation of a slab in our DFT code, 5 runs (90 to 244 atoms): 87 to 3,434 s each on 16 vCPUs (Intel Xeon).", "r²SCAN+rVV10 single point of a slab in our DFT code, 2 runs (244 atoms): 713 to 856 s each on 60 vCPUs (Intel Xeon).", "r²SCAN+rVV10 single point of a slab in our DFT code, 3 runs (90 to 154 atoms): 99 to 422 s each on 16 vCPUs (Intel Xeon).", "structure search with the learned potential PET-MAD and D3 (244 atoms): 758 s on 16 vCPUs (Intel Xeon).", "r²SCAN+rVV10 single point of a slab in our DFT code, 2 runs (244 atoms): 391 to 503 s each on 32 vCPUs (AMD EPYC, Intel Xeon).", "r²SCAN+rVV10 single point of a slab in our DFT code, 3 runs (90 to 154 atoms): 149 to 251 s each on 16 vCPUs (AMD EPYC, Intel Xeon).", "potentials and band edges of a bulk crystal in our DFT code, in r²SCAN+rVV10, 2 runs (6 to 14 atoms): 4 to 5 s each on 16 vCPUs (AMD EPYC).", "r²SCAN+rVV10 relaxation of a slab in our DFT code (244 atoms): 348 s on 32 vCPUs (AMD EPYC).", "r²SCAN+rVV10 relaxation of a slab in our DFT code (154 atoms): 96 s on 16 vCPUs (AMD EPYC).", "energies of bare slabs, with their faces cut and relaxed, in the learned potential PET-MAD with D3 (154 atoms): 135 s on 4 vCPUs (AMD EPYC).", "HSE06 band edges of BiOF, at listed points and over the zone, in our DFT code (6 atoms): 12 s on 16 vCPUs (AMD EPYC).", "HSE06 band edges of BiOF over the zone, without and with spin–orbit coupling, each started from r²SCAN, in our DFT code (6 atoms): 38 s on 16 vCPUs (Intel Xeon).", "HSE06 band edges of MgRh₂O₄, at listed points and over the zone, in our DFT code (14 atoms): 19 s on 16 vCPUs (AMD EPYC)."]}